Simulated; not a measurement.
{"series": "Diffusion of Ir along interfaces of Rh (fcc)", "what_changes": "the liner or cap", "about": "These values are gathered from the members' own records, and the series may have further members that aren't given here. A pair of members is compared in the methods that have both. The methods disagree on it if two put it in opposite orders, each by more than any stated margin, and it's otherwise too close to tell if one is within that margin. Signs are counted likewise. A percentage is null where the mean size is within the margin. Agreement between methods doesn't show that they're right.", "quantities": [{"quantity": "activation energy in the easiest direction, in eV", "methods_and_checks": ["r²SCAN forms and saddles in the DFT code, from a learned potential's search, with the other methods as single points on those structures, scaled to their own lattices. They're at 0 K, with one defect in a small periodic cell. Each activation energy counts from the lowest state in its own cell, so an interface that binds the mover can have a higher one than the crystal and still carry more. H, B, C, N and O were made to travel only as interstitials. Guests weren't tried inside the liner or cap. This sort missed its lab check, of activation energies along wires' interfaces. Differences between liners or caps were off by 0.39 eV, or 128% of their measured size. Real liners and caps are often amorphous, and ours are crystals."], "members": [{"member": "coincidence interface of Rh(111) with Al-terminated α-Al2O3(0001)", "r²SCAN": 2.94, "PBEsol": 3.12, "RPBE": 2.67}, {"member": "coincidence interface of Rh(111) with O-terminated α-quartz SiO2(0001)", "r²SCAN": 2.83, "PBEsol": 3.21, "RPBE": 2.75}, {"member": "coincidence interface of Rh(111) with Ti-terminated TiN(111)", "note": "For Ir in place of Rh, with one Rh vacancy, at the interface: the host can rebuild around it into a structure that is 0.74 eV lower in r²SCAN, at the relaxations' settings. That was set aside, so its forms here are only metastable, and a route through rebuilt ones might have a lower top.", "r²SCAN": 3.4, "PBEsol": 3.68, "RPBE": 3.18}, {"member": "coincidence interface of Rh(111) with β-Si3N4(0001)", "r²SCAN": 3.03, "PBEsol": 3.35, "RPBE": 2.79}], "agreement": {"margin": 0.05, "all methods": {"on_each_member's_sign": {"agree": 4, "disagree": 0}, "on_each_pair's_order": {"agree": 4, "disagree": 1, "too_close_to_tell": 1}}, "PBEsol against r²SCAN": {"on_each_member's_sign": {"agree": 4, "disagree": 0}, "on_each_pair's_order": {"agree": 5, "disagree": 1}, "mean_difference": 0.29, "mean_absolute_difference_as_percent_of_the_mean_size": 9.5, "mean_absolute_difference_in_changes_between_members_as_percent_of_their_mean_size": 35.6}, "RPBE against r²SCAN": {"on_each_member's_sign": {"agree": 4, "disagree": 0}, "on_each_pair's_order": {"agree": 4, "disagree": 1, "too_close_to_tell": 1}, "mean_difference": -0.202, "mean_absolute_difference_as_percent_of_the_mean_size": 6.6, "mean_absolute_difference_in_changes_between_members_as_percent_of_their_mean_size": 32.8}}}, {"quantity": "segregation energy of the lowest state, in eV (negative where it's bound)", "methods_and_checks": ["r²SCAN forms and saddles in the DFT code, from a learned potential's search, with the other methods as single points on those structures, scaled to their own lattices. They're at 0 K, with one defect in a small periodic cell. Each activation energy counts from the lowest state in its own cell, so an interface that binds the mover can have a higher one than the crystal and still carry more. H, B, C, N and O were made to travel only as interstitials. Guests weren't tried inside the liner or cap. This sort missed its lab check, of activation energies along wires' interfaces. Differences between liners or caps were off by 0.39 eV, or 128% of their measured size. Real liners and caps are often amorphous, and ours are crystals."], "members": [{"member": "coincidence interface of Rh(111) with Al-terminated α-Al2O3(0001)", "r²SCAN": -0.05, "PBEsol": -0.04, "RPBE": -0.04}, {"member": "coincidence interface of Rh(111) with O-terminated α-quartz SiO2(0001)", "r²SCAN": -0.07, "PBEsol": -0.31, "RPBE": -0.49}, {"member": "coincidence interface of Rh(111) with Ti-terminated TiN(111)", "note": "For Ir in place of Rh, with one Rh vacancy, at the interface: the host can rebuild around it into a structure that is 0.74 eV lower in r²SCAN, at the relaxations' settings. That was set aside, so its forms here are only metastable, and a route through rebuilt ones might have a lower top.", "r²SCAN": -0.07, "PBEsol": -0.04, "RPBE": -0.06}, {"member": "coincidence interface of Rh(111) with β-Si3N4(0001)", "r²SCAN": -0.05, "PBEsol": -0.06, "RPBE": -0.04}], "agreement": {"margin": 0.05, "all methods": {"on_each_member's_sign": {"agree": 1, "disagree": 0, "too_close_to_tell": 3}, "on_each_pair's_order": {"agree": 0, "disagree": 0, "too_close_to_tell": 6}}, "PBEsol against r²SCAN": {"on_each_member's_sign": {"agree": 1, "disagree": 0, "too_close_to_tell": 3}, "on_each_pair's_order": {"agree": 0, "disagree": 0, "too_close_to_tell": 6}, "mean_difference": -0.0525, "mean_absolute_difference_as_percent_of_the_mean_size": 120.8, "mean_absolute_difference_in_changes_between_members_as_percent_of_their_mean_size": null}, "RPBE against r²SCAN": {"on_each_member's_sign": {"agree": 2, "disagree": 0, "too_close_to_tell": 2}, "on_each_pair's_order": {"agree": 0, "disagree": 0, "too_close_to_tell": 6}, "mean_difference": -0.0975, "mean_absolute_difference_as_percent_of_the_mean_size": 187.5, "mean_absolute_difference_in_changes_between_members_as_percent_of_their_mean_size": null}}}, {"quantity": "activation energy in the easiest direction less the perfect crystal's, in eV"}, {"quantity": "activation energy of that mover's dilute flux in the easiest direction less the perfect crystal's, in eV (with the segregation energy counted)"}]}